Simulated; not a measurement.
{"material": "amorphous Ge₂₆As₁₈Si₁₀S₄₆", "family": "chalcogenide glasses", "design": {"Ge": 26, "As": 18, "Sb": 0, "Si": 10, "Ga": 0, "chalcogens": {"S": 100}}, "nominal_atomic_percent": {"Ge": 26, "As": 18, "Si": 10, "S": 46.0}, "method": "One small cell of this glass, which a learned potential quenched from the melt. r²SCAN-D3 in the DFT code relaxed the atoms without spin, in a cell whose volume the potential had set, and HSE06 was run on the result. A gap lies between a cell's highest filled and lowest empty levels at Γ. The gap without tail states leaves about four orbitals per hundred atoms out of each band. The formation energy is from the elements' crystals, with no correction. The quench is many orders of magnitude faster than any real melt's, and the glass has no hydrogen or pores, so a deposited film may be denser or lighter. This composition may crystallise or unmix when it is really melted. In tests r²SCAN-D3 lowered the potential's resting cells by 20 to 75 meV/atom, so the potential's structures are approximate.", "check_against_measurements": "None of these values has been checked against measurements.", "atoms_in_the_cell": {"As": 14, "Ge": 21, "S": 36, "Si": 8}, "shows_crystalline_order": false, "formation_energy_ev_per_atom": -0.255, "r2scan_gap_ev": 0.958, "r2scan_gap_without_tail_states_ev": 1.649, "hse06_gap_ev": 1.344, "hse06_gap_without_tail_states_ev": 2.093, "relaxation": {"converged": true, "steps": 14, "energy_change_ev": -1.425, "largest_force_left_ev_per_angstrom": 0.048}, "structure_from_the_learned_potential": {"cubic_cell_side_angstrom": 12.767, "positions_angstrom": {"As": [[12.667, 5.176, 10.632], [12.288, 3.607, 8.722], [12.035, 3.268, 4.88], [10.362, 12.494, 5.036], [0.661, 0.267, 6.994], [0.203, 1.719, 10.168], [11.382, 1.537, 6.497], [12.314, 1.896, 2.816], [8.963, 6.278, 2.736], [0.552, 3.283, 12.044], [2.375, 1.161, 5.43], [1.707, 3.527, 5.193], [1.22, 0.158, 3.468], [10.786, 4.106, 11.936]], "Ge": [[8.225, 8.12, 4.583], [7.082, 6.52, 1.195], [12.686, 11.641, 5.098], [6.688, 3.032, 6.451], [6.736, 8.768, 0.13], [5.17, 1.302, 11.556], [10.83, 6.036, 0.869], [4.841, 6.453, 2.411], [12.141, 8.415, 7.589], [1.676, 3.912, 7.606], [5.015, 12.433, 3.006], [0.111, 9.199, 5.331], [8.054, 4.246, 3.748], [10.677, 1.672, 10.962], [4.14, 1.018, 1.094], [8.931, 4.752, 10.066], [12.59, 8.785, 10.099], [2.554, 11.261, 11.875], [2.432, 10.086, 8.255], [11.759, 8.111, 12.447], [0.204, 7.632, 2.757]], "S": [[7.325, 2.84, 2.137], [10.401, 0.716, 3.041], [12.616, 5.512, 2.177], [10.5, 0.152, 12.57], [1.707, 7.889, 4.369], [5.71, 7.884, 4.217], [10.129, 9.633, 0.13], [4.458, 8.69, 1.237], [3.763, 10.801, 3.964], [8.45, 10.966, 10.337], [0.749, 8.806, 0.952], [3.375, 2.867, 8.696], [11.382, 6.299, 7.181], [2.083, 8.752, 10.196], [9.305, 1.341, 9.219], [2.106, 0.511, 0.296], [4.796, 10.005, 8.271], [5.74, 1.143, 4.641], [5.777, 8.135, 10.894], [7.938, 6.731, 6.48], [9.214, 7.049, 9.817], [3.807, 2.986, 2.231], [8.804, 3.196, 5.56], [6.135, 0.364, 8.82], [5.045, 11.502, 11.634], [5.9, 5.428, 8.801], [5.838, 4.536, 4.63], [12.082, 11.03, 10.219], [3.85, 5.244, 11.305], [7.391, 1.126, 12.064], [2.459, 5.969, 8.07], [11.257, 8.578, 3.85], [10.061, 9.341, 7.458], [2.683, 12.24, 9.564], [7.325, 5.138, 12.049], [6.729, 10.985, 2.612]], "Si": [[5.199, 9.573, 3.026], [10.318, 11.144, 11.41], [7.798, 0.234, 10.202], [3.878, 4.865, 9.2], [9.556, 7.289, 7.711], [5.582, 2.829, 3.34], [4.741, 11.659, 9.525], [5.784, 6.045, 10.863]]}}, "structure_relaxed_by_dft": {"cubic_cell_side_angstrom": 12.767, "positions_angstrom": {"As": [[12.234, 5.019, 10.455], [12.188, 3.268, 8.704], [11.866, 3.15, 4.98], [10.195, 12.338, 4.898], [0.163, 0.126, 7.23], [0.566, 1.724, 10.278], [10.955, 1.37, 6.456], [12.196, 1.863, 2.927], [8.785, 6.083, 2.854], [0.839, 3.58, 11.958], [1.993, 0.949, 5.799], [1.537, 3.307, 5.337], [1.158, 0.194, 3.574], [11.191, 3.718, 12.296]], "Ge": [[8.291, 8.105, 4.451], [7.022, 6.644, 1.245], [12.55, 11.652, 5.13], [6.211, 2.956, 6.515], [7.027, 9.02, 0.215], [5.325, 1.304, 11.582], [10.945, 5.965, 0.894], [4.655, 6.744, 2.319], [12.247, 8.337, 7.511], [1.535, 3.901, 7.696], [4.775, 12.536, 3.072], [0.194, 9.183, 5.235], [7.638, 4.293, 3.958], [11.122, 1.386, 11.201], [4.057, 1.14, 1.01], [8.626, 4.86, 10.063], [0.258, 8.752, 9.914], [2.537, 11.436, 11.482], [2.855, 10.107, 7.929], [12.254, 7.785, 12.175], [0.422, 7.658, 2.65]], "S": [[6.939, 2.887, 2.317], [10.265, 0.725, 3.005], [12.74, 5.523, 2.258], [10.798, 12.548, 12.695], [1.87, 7.934, 4.33], [5.738, 7.986, 4.154], [10.408, 9.136, 12.589], [4.644, 8.945, 1.183], [3.592, 10.83, 3.938], [8.683, 10.898, 10.349], [1.093, 8.681, 0.785], [3.285, 3.024, 8.872], [11.406, 6.247, 7.108], [2.49, 8.853, 9.896], [9.651, 1.367, 9.535], [2.086, 0.481, 0.23], [5.214, 10.066, 8.088], [5.047, 1.333, 4.789], [6.097, 8.292, 10.986], [7.919, 6.796, 6.387], [9.025, 7.015, 9.66], [3.444, 3.065, 2.136], [8.347, 3.135, 5.722], [6.579, 0.393, 8.843], [5.051, 11.582, 11.509], [5.699, 5.633, 8.864], [5.384, 4.617, 4.748], [12.298, 10.934, 10.111], [3.735, 5.544, 11.439], [7.527, 1.001, 12.242], [2.171, 6.022, 8.182], [11.42, 8.63, 3.655], [10.174, 9.297, 7.433], [3.015, 12.353, 9.053], [7.145, 5.103, 12.088], [6.659, 11.292, 2.829]], "Si": [[5.206, 9.752, 3.074], [10.579, 10.857, 11.375], [8.093, 0.179, 10.39], [3.686, 5.059, 9.352], [9.577, 7.264, 7.567], [5.115, 2.955, 3.388], [5.03, 11.713, 9.34], [5.705, 6.261, 10.937]]}}, "run_times": ["a learned potential's quench at 0.5 K/ps in LAMMPS, 4 melts to a run, 4 runs (400 atoms): 5,071 to 6,707 s each on 4 vCPUs (AMD EPYC, Intel Xeon).", "a learned potential's quench of 6 small cells in LAMMPS (80 atoms): 286 s on 4 vCPUs (AMD EPYC).", "r²SCAN-D3 relaxation, 6 runs (78 to 80 atoms): 47 to 226 s each on 16 vCPUs (AMD EPYC, Intel Xeon).", "r²SCAN-D3 single point, 6 runs (78 to 80 atoms): 17 to 38 s each on 16 vCPUs (AMD EPYC, Intel Xeon).", "HSE06 single point, 6 runs (78 to 80 atoms): 23 to 70 s each on 16 vCPUs (AMD EPYC, Intel Xeon)."]}